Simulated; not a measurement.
{"material": "F-43m AgI(110) on Fd-3m La₂Hf₂O₇(110)", "family": "junctions of semiconductors and insulators", "design": {"substrate": "La2Hf2O7", "film": "AgI", "fit": 1}, "method": "One abrupt interface between two stoichiometric slabs in vacuum, at 0 K, with the film strained to the substrate. Indices are on the axes of each space group's standard setting. Each crystal was relaxed beforehand in r²SCAN+rVV10 in VASP. The learned potential PET-MAD ranked its faces and endings, and with D3 chose the arrangement, and but for magnetic metals and some other magnets set the film's thinning and inner displacements and each slab's far face, which DFT holds as they are. r²SCAN+rVV10 in our DFT code (PAW, 480 eV, dipole correction) relaxed up to 6 Å on each side of the interface, and the same atoms of each slab alone, for up to three pairs of endings. The values are those of the pair with the highest work of separation less the cost of its two cuts, which is the potential's less what the bare slabs gain in DFT. Band edges are those of the unstrained bulk crystals in HSE06, plus any spin–orbit shift from r²SCAN in VASP, lined up by the atoms' potentials in each slab's middle, and followed to the interface along any field there.", "check_against_measurements": {"summary": "The valence offsets were compared with published measurements on 103 pairs, whatever face was measured, and the conduction offsets on 40, many of them derived from measured gaps. They were 0.91 and 0.93 eV off (root mean square). Half of the valence offsets were within 0.38 eV, but 19 missed by over 1 eV, and the worst by 3.9 eV. Sorted afterwards, those with a face that is said to be made neutral by a partly filled plane, or with a warning of a field, did no better than predicting no change, and those with a gap of over 6 eV were about 1.2 eV off. The work and the dipole are unchecked. About a fifth of the library was added after this comparison: most of its magnets, ordered alloys and semimetals, every crystal of over 24 atoms, and those with Pr, Nd or a noble gas.", "properties": {"valence offset": {"bar": "missed, with a mean error in a change of 0.92 eV, against a bar of 0.35 and 1.76 for predicting no change", "least_change_taken_as_resolved": "0.95 eV"}, "conduction offset": {"bar": "missed, with a mean error in a change of 0.70 eV, against a bar of 0.35 and 1.42 for predicting no change", "least_change_taken_as_resolved": "0.95 eV"}}}, "known_limit": "Our DFT code often warns that a k-mesh, which is shifted off Γ, lacks the crystal's symmetry. For 107 bulk crystals with that warning, the HSE06 gaps were within 0.1 eV of VASP's. Its effect on the slabs is untested.", "warnings": ["Nothing tests how far the two crystals would react in time, or whether this interface could be grown. Other faces, endings or oxygen contents can give very different values."], "caution": "Some of these results are doubtful; see the notes after them.", "substrate": {"formula": "La2Hf2O7", "space_group": "Fd-3m", "lattice_lengths_A": [10.736, 10.736, 10.736], "face": "(110)", "cells_in_the_ending": 1, "outer_planes_before_relaxing": "O₂, LaHf at 0.3 Å, O₂ at 0.7 Å, La₂Hf₂O₆ at 2.2 Å (the cut goes through a plane of O₄, and leaves it partly filled, with O₂)", "on_the_relaxed_bare_face": "each element's outermost atom lies at a depth of 0.0 Å for O, 0.2 Å for La and 0.3 Å for Hf", "hse06_gap_eV": 5.9, "r2scan_rvv10_gap_without_spin_orbit_coupling_eV": 4.76, "spin_orbit_coupling_included": true, "bare_ionisation_energy_eV": 6.66, "bare_electron_affinity_eV": 0.76}, "film": {"formula": "AgI", "space_group": "F-43m", "lattice_lengths_A": [6.512, 6.512, 6.512], "face": "(110)", "cells_in_the_ending": 1, "outer_planes_before_relaxing": "AgI, AgI at 2.3 Å", "on_the_relaxed_bare_face": "each element's outermost atom lies at a depth of 0.0 Å for I and 1.4 Å for Ag", "note": "The lattice lengths are the unstrained crystal's, and the bare levels the strained film's.", "hse06_gap_eV": 2.28, "r2scan_rvv10_gap_without_spin_orbit_coupling_eV": 1.75, "spin_orbit_coupling_included": true, "bare_ionisation_energy_eV": 6.15, "bare_electron_affinity_eV": 3.87}, "fit": "3 cells of AgI(110) on 1 of La₂Hf₂O₇(110), with [1-1-2] along [1-10], in 81.5 Å² and 158 atoms; the film is strained by −4.8% and −4.8% in the plane and +6.5% along its normal", "values": {"valence_offset_eV": 1.58, "conduction_offset_eV": -2.05, "work_of_separation_J_per_m2": 0.46, "shortest_distance_across_A": 2.23, "interface_dipole_eV": 1.06, "alignment": "straddling (type I), with the lower conduction edge in AgI and the higher valence edge in AgI"}, "standard_errors": {}, "definitions": {"valence_offset_eV": "The film's valence edge less the substrate's.", "conduction_offset_eV": "The film's conduction edge less the substrate's.", "work_of_separation_J_per_m2": "The energy to part the interface into two relaxed slabs, with the film still strained.", "shortest_distance_across_A": "The shortest distance between an atom of the substrate and one of the film.", "interface_dipole_eV": "How far joining raises the film's levels against the substrate's, from where a common vacuum level puts them."}, "search": ["the learned potential PET-MAD, with D3's dispersion, relaxed 32 placings, and has a work of separation of 0.47 J/m² for this one", "La₂Hf₂O₇ ends, before relaxing and in one cell of its face, in O₂, LaHf at 0.3 Å, O₂ at 0.7 Å, La₂Hf₂O₆ at 2.2 Å (the cut goes through a plane of O₄, and leaves it partly filled, with O₂)", "AgI ends, before relaxing and in one cell of its face, in AgI, AgI at 2.3 Å"], "other_endings": [], "bonding": "shortest distance across 2.23 Å (Ag–O, the film's atom first); contacts within 1.17 times their covalent radii and 0.7 Å of both atoms' shortest: Ag–O 3.7 per nm² at 2.23–2.34 Å, I–Hf 2.5 per nm² at 3.10–3.35 Å, I–La 2.5 per nm² at 3.52–3.54 Å", "structure": {"cell_A": [[7.592, 0.0, 0.0], [0.0, 10.736, 0.0], [0.0, 0.0, 51.2]], "symbols": "O O La Hf O O La La Hf Hf O O O O O O O O O O La La Hf Hf O O O O La La Hf Hf O O O O O O O O O O La La Hf Hf O O O O La La Hf Hf O O O O O O O O O O La La Hf Hf O O O O La La Hf Hf O O O O O O O O O O La La Hf Hf O O O O La La Hf Hf O O O O O O O O La Hf O O Ag I Ag I Ag I Ag I Ag I Ag I Ag I Ag I Ag I Ag I Ag I Ag I Ag I Ag I Ag I Ag I Ag I Ag I Ag I Ag I Ag I Ag I Ag I Ag I", "substrate_atoms": 110, "positions_from_the_learned_potential_A": [[5.9, 8.11, 6.67], [1.69, 8.11, 6.67], [3.79, 9.57, 6.88], [7.59, 9.23, 7.01], [1.48, 0.01, 7.23], [6.12, 0.01, 7.23], [1.92, 6.7, 8.64], [5.67, 6.7, 8.64], [1.8, 1.2, 8.83], [5.79, 1.2, 8.83], [3.79, 8.3, 8.69], [0.0, 5.51, 8.78], [0.0, 2.12, 8.76], [3.8, 0.72, 8.51], [0.0, 8.55, 8.82], [3.8, 5.18, 8.75], [1.58, 10.7, 10.33], [2.26, 2.7, 10.19], [5.34, 2.7, 10.19], [6.01, 10.7, 10.33], [7.59, 4.04, 10.49], [3.8, 9.26, 10.73], [7.59, 9.32, 10.72], [3.79, 4.1, 10.52], [6.01, 8.07, 11.0], [5.35, 5.36, 11.02], [2.24, 5.36, 11.02], [1.58, 8.07, 11.01], [5.69, 1.34, 12.54], [1.9, 1.34, 12.54], [5.69, 6.71, 12.54], [1.9, 6.71, 12.54], [7.59, 2.68, 12.54], [3.8, 10.74, 12.54], [3.8, 7.57, 12.54], [0.0, 5.85, 12.54], [3.8, 3.16, 12.54], [0.0, 10.26, 12.54], [5.35, 5.37, 14.1], [6.03, 8.05, 14.1], [1.56, 8.05, 14.1], [2.24, 5.37, 14.1], [3.8, 9.39, 14.44], [0.0, 4.03, 14.44], [3.8, 4.03, 14.44], [0.0, 9.39, 14.44], [2.24, 2.68, 14.78], [1.56, 10.74, 14.78], [6.03, 10.74, 14.78], [5.35, 2.68, 14.78], [1.9, 6.71, 16.34], [5.69, 6.71, 16.34], [1.9, 1.34, 16.34], [5.69, 1.34, 16.34], [3.8, 8.05, 16.34], [0.0, 5.37, 16.34], [0.0, 2.2, 16.34], [3.8, 0.48, 16.34], [0.0, 8.53, 16.34], [3.8, 4.89, 16.34], [1.56, 0.0, 17.89], [2.24, 2.68, 17.89], [5.35, 2.68, 17.89], [6.03, 0.0, 17.89], [0.0, 4.03, 18.23], [3.8, 9.39, 18.23], [0.0, 9.39, 18.23], [3.8, 4.03, 18.23], [6.03, 8.05, 18.57], [5.35, 5.37, 18.57], [2.24, 5.37, 18.57], [1.56, 8.05, 18.57], [5.66, 1.42, 20.15], [1.93, 1.41, 20.1], [5.71, 6.67, 20.11], [1.89, 6.67, 20.13], [0.0, 2.71, 20.16], [3.79, 0.01, 20.12], [3.8, 7.57, 20.13], [0.0, 5.88, 20.06], [3.79, 3.16, 20.15], [0.0, 10.27, 20.14], [5.39, 5.32, 21.62], [6.02, 8.04, 21.67], [1.55, 8.05, 21.67], [2.21, 5.32, 21.63], [3.79, 9.25, 21.93], [0.02, 4.01, 22.21], [3.8, 4.1, 22.15], [7.58, 9.34, 21.96], [2.28, 2.69, 22.49], [1.63, 10.67, 22.34], [5.97, 10.72, 22.35], [5.33, 2.7, 22.46], [1.93, 6.7, 24.06], [5.68, 6.71, 23.9], [1.83, 1.2, 23.82], [5.75, 1.24, 23.87], [3.78, 8.31, 24.02], [0.02, 5.5, 23.88], [0.01, 2.08, 23.82], [3.78, 0.76, 24.23], [0.02, 8.56, 23.88], [3.83, 5.23, 23.83], [1.43, 0.04, 25.5], [6.03, 10.58, 25.31], [3.84, 9.63, 25.87], [7.53, 9.21, 25.74], [5.91, 7.93, 26.03], [1.63, 8.1, 26.08], [1.36, 3.97, 43.08], [6.91, 5.21, 44.53], [6.17, 4.7, 41.92], [3.34, 5.37, 41.7], [2.16, 4.55, 39.32], [7.05, 5.32, 39.32], [5.95, 4.55, 36.87], [3.25, 5.32, 36.87], [2.16, 4.55, 34.42], [7.05, 5.32, 34.41], [5.95, 4.55, 31.96], [3.25, 5.32, 31.96], [1.97, 4.64, 29.56], [6.8, 5.67, 29.49], [4.96, 6.24, 27.17], [2.63, 4.63, 26.79], [3.89, 0.39, 43.08], [1.85, 1.63, 44.53], [1.11, 1.12, 41.92], [5.87, 1.79, 41.7], [4.69, 0.97, 39.32], [1.99, 1.74, 39.32], [0.89, 0.97, 36.87], [5.78, 1.74, 36.87], [4.69, 0.97, 34.42], [1.99, 1.74, 34.41], [0.89, 0.97, 31.96], [5.78, 1.74, 31.96], [5.12, 1.78, 28.9], [2.37, 1.76, 29.58], [0.88, 1.63, 27.12], [6.11, 3.13, 26.58], [6.42, 7.55, 43.08], [4.38, 8.79, 44.53], [3.64, 8.27, 41.92], [0.81, 8.95, 41.7], [7.22, 8.13, 39.32], [4.52, 8.9, 39.32], [3.42, 8.13, 36.87], [0.72, 8.9, 36.87], [7.22, 8.13, 34.42], [4.52, 8.9, 34.41], [3.42, 8.13, 31.96], [0.72, 8.9, 31.96], [5.93, 8.23, 30.56], [3.44, 8.44, 29.11], [1.22, 6.93, 27.96], [6.88, 10.2, 28.59]], "relaxed_positions_A": [[5.9, 8.11, 6.67], [1.69, 8.11, 6.67], [3.79, 9.57, 6.88], [7.59, 9.23, 7.01], [1.48, 0.01, 7.23], [6.12, 0.01, 7.23], [1.92, 6.7, 8.64], [5.67, 6.7, 8.64], [1.8, 1.2, 8.83], [5.79, 1.2, 8.83], [3.79, 8.3, 8.69], [0.0, 5.51, 8.78], [0.0, 2.12, 8.76], [3.8, 0.72, 8.51], [0.0, 8.55, 8.82], [3.8, 5.18, 8.75], [1.58, 10.7, 10.33], [2.26, 2.7, 10.19], [5.34, 2.7, 10.19], [6.01, 10.7, 10.33], [7.59, 4.04, 10.49], [3.8, 9.26, 10.73], [7.59, 9.32, 10.72], [3.79, 4.1, 10.52], [6.01, 8.07, 11.0], [5.35, 5.36, 11.02], [2.24, 5.36, 11.02], [1.58, 8.07, 11.01], [5.69, 1.34, 12.54], [1.9, 1.34, 12.54], [5.69, 6.71, 12.54], [1.9, 6.71, 12.54], [7.59, 2.68, 12.54], [3.8, 10.74, 12.54], [3.8, 7.57, 12.54], [0.0, 5.85, 12.54], [3.8, 3.16, 12.54], [0.0, 10.26, 12.54], [5.35, 5.37, 14.1], [6.03, 8.05, 14.1], [1.56, 8.05, 14.1], [2.24, 5.37, 14.1], [3.8, 9.39, 14.44], [0.0, 4.03, 14.44], [3.8, 4.03, 14.44], [0.0, 9.39, 14.44], [2.24, 2.68, 14.78], [1.56, 10.74, 14.78], [6.03, 10.74, 14.78], [5.35, 2.68, 14.78], [1.9, 6.71, 16.34], [5.69, 6.71, 16.34], [1.9, 1.34, 16.34], [5.69, 1.34, 16.34], [3.8, 8.05, 16.34], [0.0, 5.37, 16.34], [0.0, 2.2, 16.34], [3.8, 0.48, 16.34], [0.0, 8.53, 16.34], [3.8, 4.89, 16.34], [1.56, 0.0, 17.89], [2.24, 2.68, 17.89], [5.35, 2.68, 17.89], [6.03, 0.0, 17.89], [0.0, 4.03, 18.23], [3.8, 9.39, 18.23], [0.0, 9.39, 18.23], [3.8, 4.03, 18.23], [6.03, 8.05, 18.57], [5.35, 5.37, 18.57], [2.24, 5.37, 18.57], [1.56, 8.05, 18.57], [5.67, 1.41, 20.14], [1.92, 1.41, 20.1], [5.71, 6.67, 20.11], [1.89, 6.67, 20.13], [0.01, 2.71, 20.17], [3.79, 0.01, 20.14], [3.8, 7.57, 20.14], [0.0, 5.89, 20.07], [3.79, 3.17, 20.15], [0.0, 10.27, 20.14], [5.4, 5.32, 21.63], [6.03, 8.04, 21.68], [1.55, 8.04, 21.68], [2.21, 5.31, 21.64], [3.79, 9.26, 21.94], [0.02, 4.01, 22.22], [3.8, 4.1, 22.15], [7.58, 9.33, 21.96], [2.28, 2.69, 22.5], [1.62, 10.67, 22.36], [5.97, 10.71, 22.35], [5.32, 2.69, 22.46], [1.93, 6.71, 24.04], [5.68, 6.72, 23.91], [1.83, 1.2, 23.82], [5.76, 1.24, 23.86], [3.78, 8.32, 24.03], [0.01, 5.51, 23.9], [0.01, 2.07, 23.84], [3.78, 0.77, 24.24], [0.01, 8.57, 23.89], [3.82, 5.24, 23.84], [1.43, 0.05, 25.51], [6.05, 10.59, 25.31], [3.84, 9.64, 25.87], [7.53, 9.22, 25.74], [5.92, 7.94, 26.05], [1.63, 8.11, 26.1], [1.34, 3.93, 43.08], [6.89, 5.17, 44.53], [6.16, 4.65, 41.92], [3.32, 5.33, 41.7], [2.14, 4.51, 39.32], [7.03, 5.28, 39.32], [5.94, 4.51, 36.87], [3.24, 5.28, 36.87], [2.14, 4.51, 34.42], [7.03, 5.28, 34.41], [5.94, 4.51, 31.96], [3.24, 5.28, 31.96], [1.96, 4.6, 29.54], [6.79, 5.66, 29.53], [4.93, 6.35, 27.28], [2.69, 4.65, 26.81], [3.87, 0.35, 43.08], [1.83, 1.59, 44.53], [1.1, 1.08, 41.92], [5.85, 1.75, 41.7], [4.67, 0.93, 39.32], [1.97, 1.7, 39.32], [0.88, 0.93, 36.87], [5.77, 1.7, 36.87], [4.67, 0.93, 34.42], [1.97, 1.7, 34.41], [0.88, 0.93, 31.96], [5.77, 1.7, 31.96], [5.11, 1.82, 28.87], [2.38, 1.72, 29.61], [0.88, 1.65, 27.13], [6.13, 3.12, 26.61], [6.4, 7.51, 43.08], [4.36, 8.75, 44.53], [3.63, 8.23, 41.92], [0.79, 8.91, 41.7], [7.2, 8.09, 39.32], [4.5, 8.86, 39.32], [3.41, 8.09, 36.87], [0.71, 8.86, 36.87], [7.2, 8.09, 34.42], [4.5, 8.86, 34.41], [3.41, 8.09, 31.96], [0.71, 8.86, 31.96], [5.92, 8.26, 30.5], [3.4, 8.38, 29.13], [1.15, 6.88, 27.9], [6.85, 10.23, 28.59]], "largest_force_eV_per_A": 0.015}, "notes_on_the_results": {"warnings": ["La₂Hf₂O₇'s bare levels, and so the dipole, are those of its partly filled plane, and may be far from a real surface's. So may the line-up, where the crystals hardly bond.", "The joined cell has rearranged, moving an atom of Ag in AgI by 2.7 Å, and another search could end elsewhere.", "Alone, the slab of AgI has rearranged, moving an atom of Ag by 1.5 Å. Its bare levels are that slab's, and the work is measured against it."]}, "run_times": ["structure search with the learned potential PET-MAD and D3 (158 atoms): 650 s on 16 vCPUs (AMD EPYC).", "r²SCAN+rVV10 potentials and edges of a bulk crystal in our DFT code, 2 runs (2 to 22 atoms): 6 to 9 s each on 16 vCPUs (AMD EPYC).", "HSE06 band edges of a bulk crystal in our DFT code (22 atoms): 20 s on 60 vCPUs (AMD EPYC).", "HSE06 band edges of a bulk crystal in our DFT code (2 atoms): 8 s on 16 vCPUs (AMD EPYC).", "r²SCAN+rVV10 relaxation of a slab in our DFT code, 3 runs (48 to 158 atoms): 48 to 664 s each on 16 vCPUs (AMD EPYC, Intel Xeon).", "r²SCAN+rVV10 single point of a slab in our DFT code, 3 runs (48 to 158 atoms): 67 to 502 s each on 16 vCPUs (AMD EPYC, Intel Xeon)."]}